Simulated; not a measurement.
{"formula": "Li2ThBr6", "space_group": "P-31m", "property": "orbital make-up of the electronic states", "method": {"name": "r²SCAN+rVV10, with Löwdin's projections of the states", "program": "our DFT code", "known_error": "In our tests on 61 crystals, our DFT code and VASP agreed within 0.05 eV on a centre and 1 point on a share nine times in ten, but another choice of orbitals often changes a share by 10 to 60% of itself, and typically moves a centre by 0.1 eV, or by 0.3 for an early metal's d and 0.7 for a metal's p."}, "notes": ["Our DFT code projects the states on free atoms' orbitals, made orthogonal by Löwdin's method, and our own script averages over energy, so counts and shares are approximate.", "A shell's centre is the mean energy of the middle 80% of its filled states, over all its element's atoms, and its marks are the means around their 10% and 90% points. Its count includes its share of the bonds, so a formally empty shell has one too.", "Energies are from the valence-band top, and states are counted down to −12 eV, or −17 for Th 6d and Br 4p. A shell may have gaps between its marks, so its centre is a mean and needn't be a level. Weight in a distant band can pull a mark far out, and the centre too.", "The shares of the highest filled and the lowest empty state are means over any states that are degenerate with them. Those within 0.3 eV can differ, since a flatter band nearby can outweigh that state.", "In reality the 5f states of Th are much changed by spin–orbit coupling and by correlation, which are left out, so their figures are only a rough guide.", "The rest of the states lies in shells that aren't named, such as most elements' outer s, or in no orbital, as between the atoms. Most metals' empty p shells aren't projected on, so their neighbours' counts and shares take in part of that weight.", "The d shell of Th is wide enough to take in part of the neighbours' states, so its weight in the filled states can be too high.", "The f shell of Th is empty in the free atom, so its count is mixed in from other states, and its weight in the filled states depends much on the projection.", "r²SCAN puts the empty f levels of Th too low, so their share of the lowest empty states can be too high.", "These states are calculated without spin–orbit coupling, which would split Br 4p, Th 5f and Th 6d.", "The remaining notes are on the crystal's structure and ground state.", "The gap of a halide in r²SCAN+rVV10 is typically 25 to 35% too narrow, by our tests.", "With spin–orbit coupling a gap in r²SCAN+rVV10 is usually too narrow, so it needn't be nearer the real one than the gap without."], "values": {"filled_shells": {"Th 6d": {"electrons_per_atom": 2.1, "centre_eV": null, "lower_mark_eV": null, "upper_mark_eV": -0.9}, "Th 5f": {"electrons_per_atom": 0.6, "centre_eV": -0.67, "lower_mark_eV": -1.6, "upper_mark_eV": -0.2}, "Br 4p": {"electrons_per_atom": 5.4, "centre_eV": -1.11, "lower_mark_eV": -2.3, "upper_mark_eV": -0.2}}, "shares_within_0.3_eV_of_the_valence_band_top_percent": {"Br 4p": 97, "Th 5f": 2, "Th 6d": 1, "the rest": 1}, "shares_within_0.3_eV_of_the_conduction_band_bottom_percent": {"Th 5f": 94, "Br 4p": 3, "Th 6d": 1, "the rest": 2}, "shares_of_the_highest_filled_state_percent": {"Br 4p": 93, "Th 5f": 6, "the rest": 1}, "shares_of_the_lowest_empty_state_percent": {"Th 5f": 94, "Th 6d": 2, "the rest": 3}}, "structure": {"cell": {"a": 6.921, "c": 6.333}, "sites": [["Li", "2c", "1/3", "2/3", 0], ["Th", "1a", 0, 0, 0], ["Br", "6k", 0.3433, 0, 0.2465]], "relaxed_in": "r²SCAN+rVV10", "starting_structure": "a guess, made by putting other elements into another crystal's structure, and relaxing or resizing it with learned potentials"}, "ground_state": {"method": "r²SCAN+rVV10", "program": "our DFT code", "energy_above_hull_meV_per_atom": 22, "magnetic_order": "none"}, "notes_on_the_results": {"notes": ["Part of Th 6d lies far down, among the s bands, which pull its lower mark down to −13.3 eV, and can pull its centre too, which comes out at −3.13 eV, so neither is given as a value."]}, "run_times": {"this_property": ["Our DFT code, r²SCAN+rVV10 single point with density of states (9 atoms, 100 k-points, 900-point k-mesh for the density of states): 11 s on 16 vCPUs (AMD EPYC)."]}}